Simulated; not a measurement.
{"series": "Wet etching by HF with HCl, with 3 further water molecules: SiF₃ bound to N", "what_changes": "the group that leaves", "about": "These values are gathered from the members' own records, and the series may have further members that aren't given here. A pair of members is compared in the methods that have both. The methods disagree on it if two put it in opposite orders, each by more than any stated margin, and it's otherwise too close to tell if one is within that margin. Signs are counted likewise. A percentage is null where the mean size is within the margin. Agreement between methods doesn't show that they're right.", "quantities": [{"quantity": "the free-energy barrier at 25 °C, in kJ/mol, as the largest rise from the separate reactants, their complex or an intermediate", "methods_and_checks": ["Each cluster is a free molecule, whose name gives the bond that breaks after a dash, or as atoms 1 and 2 of its SMILES, and one step's rate isn't a film's etch rate. The functionals' values are def2-TZVPD single points by PySCF 2.15.1, in SMD water unless another continuum is named, on B3LYP-D4's structures, which a learned potential proposed, and with B3LYP-D4's vibrations. Any CCSD(T) is Psi4 1.11's DLPNO, with MP2's correction to the basis limit and ωB97M-V's solvation. The separate reactants are the cluster alone, and the etchant with its waters, each at 1 mol/L but for water, which is pure. Every method's barrier is along the path whose top is the lowest found by ωB97M-V, though it may start from a minimum beside that path, and every method's highest free energy is on that same path, which needn't be the lowest by the other methods. These calculations missed their check against measurements. ωB97M-V's barriers are 13 kJ/mol (17%) off on average for molecules in water, and order 49 of 53 clearly different pairs rightly, but its differences are about as far off as the measured ones are large. Against films' etch rates it's 27 kJ/mol (30%) off for Si, Ge and their compounds, and 44 (54%) too low for metals' oxides. It orders only 24 of 35 clear pairs of films rightly, and wrongly makes nitride faster than silica in dilute HF, and Ge slower than Si in H₂O₂.", "The etchant's parts start together, and the cost of bringing them together from a dilute bath is left out."], "members": [{"member": "SiF₃–NHSiH₃", "note": "Associative. Its zero leaves out the coming together of Cl⁻, H₃O⁺ and HF from a dilute bath, whose free energy is +45 kJ/mol by ωB97M-V at 1 mol/L, from three waters round each.", "ωB97M-V": 61.7, "PBE0-D3(BJ)": 59.3, "r²SCAN-D4": 58.8, "LC-ωPBE-D3(BJ)": 65.8, "CCSD(T)": 61.4, "ωB97M-V in C-PCM": 66.7}, {"member": "SiF₃–N(SiH₃)₂", "note": "Associative. Its zero leaves out the coming together of Cl⁻, H₃O⁺ and HF from a dilute bath, whose free energy is +45 kJ/mol by ωB97M-V at 1 mol/L, from three waters round each.", "ωB97M-V": 40.2, "PBE0-D3(BJ)": 49.0, "r²SCAN-D4": 41.0, "LC-ωPBE-D3(BJ)": 45.9, "ωB97M-V in C-PCM": 54.0}], "agreement": {"margin": 4.0, "all methods": {"on_each_member's_sign": {"agree": 2, "disagree": 0}, "on_each_pair's_order": {"agree": 1, "disagree": 0}}, "PBE0-D3(BJ) against ωB97M-V": {"on_each_member's_sign": {"agree": 2, "disagree": 0}, "on_each_pair's_order": {"agree": 1, "disagree": 0}, "mean_difference": 3.2, "mean_absolute_difference_as_percent_of_the_mean_size": 11.0, "mean_absolute_difference_in_changes_between_members_as_percent_of_their_mean_size": 52.1}, "r²SCAN-D4 against ωB97M-V": {"on_each_member's_sign": {"agree": 2, "disagree": 0}, "on_each_pair's_order": {"agree": 1, "disagree": 0}, "mean_difference": -1.05, "mean_absolute_difference_as_percent_of_the_mean_size": 3.6, "mean_absolute_difference_in_changes_between_members_as_percent_of_their_mean_size": 17.2}, "LC-ωPBE-D3(BJ) against ωB97M-V": {"on_each_member's_sign": {"agree": 2, "disagree": 0}, "on_each_pair's_order": {"agree": 1, "disagree": 0}, "mean_difference": 4.9, "mean_absolute_difference_as_percent_of_the_mean_size": 9.6, "mean_absolute_difference_in_changes_between_members_as_percent_of_their_mean_size": 7.4}, "ωB97M-V in C-PCM against ωB97M-V": {"on_each_member's_sign": {"agree": 2, "disagree": 0}, "on_each_pair's_order": {"agree": 1, "disagree": 0}, "mean_difference": 9.4, "mean_absolute_difference_as_percent_of_the_mean_size": 18.4, "mean_absolute_difference_in_changes_between_members_as_percent_of_their_mean_size": 40.9}}}, {"quantity": "the path's highest free energy above the separate reactants at 25 °C, in kJ/mol", "methods_and_checks": ["Each cluster is a free molecule, whose name gives the bond that breaks after a dash, or as atoms 1 and 2 of its SMILES, and one step's rate isn't a film's etch rate. The functionals' values are def2-TZVPD single points by PySCF 2.15.1, in SMD water unless another continuum is named, on B3LYP-D4's structures, which a learned potential proposed, and with B3LYP-D4's vibrations. Any CCSD(T) is Psi4 1.11's DLPNO, with MP2's correction to the basis limit and ωB97M-V's solvation. The separate reactants are the cluster alone, and the etchant with its waters, each at 1 mol/L but for water, which is pure. Every method's barrier is along the path whose top is the lowest found by ωB97M-V, though it may start from a minimum beside that path, and every method's highest free energy is on that same path, which needn't be the lowest by the other methods. These calculations missed their check against measurements. ωB97M-V's barriers are 13 kJ/mol (17%) off on average for molecules in water, and order 49 of 53 clearly different pairs rightly, but its differences are about as far off as the measured ones are large. Against films' etch rates it's 27 kJ/mol (30%) off for Si, Ge and their compounds, and 44 (54%) too low for metals' oxides. It orders only 24 of 35 clear pairs of films rightly, and wrongly makes nitride faster than silica in dilute HF, and Ge slower than Si in H₂O₂.", "The etchant's parts start together, and the cost of bringing them together from a dilute bath is left out."], "members": [{"member": "SiF₃–NHSiH₃", "ωB97M-V": 33.0, "PBE0-D3(BJ)": 39.5, "r²SCAN-D4": 31.5, "LC-ωPBE-D3(BJ)": 38.0, "CCSD(T)": 36.2, "ωB97M-V in C-PCM": 40.6}, {"member": "SiF₃–N(SiH₃)₂", "ωB97M-V": 40.2, "PBE0-D3(BJ)": 49.0, "r²SCAN-D4": 41.0, "LC-ωPBE-D3(BJ)": 45.9, "ωB97M-V in C-PCM": 54.0}], "agreement": {"margin": 4.0, "all methods": {"on_each_member's_sign": {"agree": 2, "disagree": 0}, "on_each_pair's_order": {"agree": 1, "disagree": 0}}, "PBE0-D3(BJ) against ωB97M-V": {"on_each_member's_sign": {"agree": 2, "disagree": 0}, "on_each_pair's_order": {"agree": 1, "disagree": 0}, "mean_difference": 7.65, "mean_absolute_difference_as_percent_of_the_mean_size": 20.9, "mean_absolute_difference_in_changes_between_members_as_percent_of_their_mean_size": 31.9}, "r²SCAN-D4 against ωB97M-V": {"on_each_member's_sign": {"agree": 2, "disagree": 0}, "on_each_pair's_order": {"agree": 1, "disagree": 0}, "mean_difference": -0.35, "mean_absolute_difference_as_percent_of_the_mean_size": 3.1, "mean_absolute_difference_in_changes_between_members_as_percent_of_their_mean_size": 31.9}, "LC-ωPBE-D3(BJ) against ωB97M-V": {"on_each_member's_sign": {"agree": 2, "disagree": 0}, "on_each_pair's_order": {"agree": 1, "disagree": 0}, "mean_difference": 5.35, "mean_absolute_difference_as_percent_of_the_mean_size": 14.6, "mean_absolute_difference_in_changes_between_members_as_percent_of_their_mean_size": 9.7}, "ωB97M-V in C-PCM against ωB97M-V": {"on_each_member's_sign": {"agree": 2, "disagree": 0}, "on_each_pair's_order": {"agree": 1, "disagree": 0}, "mean_difference": 10.7, "mean_absolute_difference_as_percent_of_the_mean_size": 29.2, "mean_absolute_difference_in_changes_between_members_as_percent_of_their_mean_size": 86.1}}}]}